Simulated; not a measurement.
{"series": "O replaced by 2 Br, on bare α-Al₂O₃(1-102)", "what_changes": "the coverage", "about": "These values are gathered from the members' own records, and the series may have further members that aren't given here. A pair of members is compared in the methods that have both. The methods disagree on it if two put it in opposite orders, each by more than any stated margin, and it's otherwise too close to tell if one is within that margin. Signs are counted likewise. A percentage is null where the mean size is within the margin. Agreement between methods doesn't show that they're right.", "quantities": [{"quantity": "the mean energy of O(surface) + 2 HBr(g) → 2 Br(surface) + H₂O(g), in eV", "methods_and_checks": ["r²SCAN+rVV10, on the lowest structures that a search on learned potentials and DFT's relaxations found. A mean or a change counts from the starting surface. RPBE, rev-vdW-DF2 and HSE06 are single points on the r²SCAN+rVV10 structures and lattice, and of those only rev-vdW-DF2 has dispersion. The cell keeps the untreated lattice, so a modified layer can be strained. Energies have no zero-point, thermal or spin–orbit terms, and none is a barrier. These values haven't been checked against measurements."], "members": [{"member": "0.8 per nm², or 1/5 for each (1×1) cell of the unreconstructed face", "note": "The added atoms lie on the surface, and break none of its back bonds.", "r²SCAN+rVV10": -1.14, "RPBE": -0.65, "rev-vdW-DF2": -1.0, "HSE06": -0.87}, {"member": "1.6 per nm², or 2/5 for each (1×1) cell of the unreconstructed face", "note": "Back bonds broken in the cell, besides those of the atoms that were exchanged: 3. Added atoms that lie beneath a neighbour: 0. Atoms other than H, N, O, S and halogens that lie over 1.2 Å from the starting places that they best match: 2 Al (up to 1.9 Å). New bonds among the surface's own atoms: 2 Al–O.", "r²SCAN+rVV10": -1.3, "RPBE": -1.01, "rev-vdW-DF2": -1.21, "HSE06": -1.09}, {"member": "4.1 per nm², or 1 for each (1×1) cell of the unreconstructed face", "note": "Back bonds broken in the cell, besides those of the atoms that were exchanged: 12. Added atoms that lie beneath a neighbour: 0. Atoms other than H, N, O, S and halogens that lie over 1.2 Å from the starting places that they best match: 4 Al (up to 7.4 Å; 1 lifted by over 1.5 Å, and at most 2.9). New bonds among the surface's own atoms: 7 Al–O.", "r²SCAN+rVV10": -1.01, "RPBE": -0.53, "rev-vdW-DF2": -0.91, "HSE06": -0.76}, {"member": "6.6 per nm², or 8/5 for each (1×1) cell of the unreconstructed face", "note": "Back bonds broken in the cell, besides those of the atoms that were exchanged: 28. Added atoms that lie beneath a neighbour: 1. Atoms other than H, N, O, S and halogens that lie over 1.2 Å from the starting places that they best match: 9 Al (up to 5.5 Å; 5 lifted by over 1.5 Å, and at most 4.8). With so many moved, another matching of the atoms could give far fewer broken and new bonds. New bonds among the surface's own atoms: 8 Al–O.", "r²SCAN+rVV10": -0.41, "RPBE": -0.31, "rev-vdW-DF2": -0.39, "HSE06": -0.32}], "agreement": {"margin": 0.03, "all methods": {"on_each_member's_sign": {"agree": 4, "disagree": 0}, "on_each_pair's_order": {"agree": 6, "disagree": 0}}, "RPBE against r²SCAN+rVV10": {"on_each_member's_sign": {"agree": 4, "disagree": 0}, "on_each_pair's_order": {"agree": 6, "disagree": 0}, "mean_difference": 0.34, "mean_absolute_difference_as_percent_of_the_mean_size": 35.2, "mean_absolute_difference_in_changes_between_members_as_percent_of_their_mean_size": 48.6}, "rev-vdW-DF2 against r²SCAN+rVV10": {"on_each_member's_sign": {"agree": 4, "disagree": 0}, "on_each_pair's_order": {"agree": 6, "disagree": 0}, "mean_difference": 0.0875, "mean_absolute_difference_as_percent_of_the_mean_size": 9.1, "mean_absolute_difference_in_changes_between_members_as_percent_of_their_mean_size": 13.2}, "HSE06 against r²SCAN+rVV10": {"on_each_member's_sign": {"agree": 4, "disagree": 0}, "on_each_pair's_order": {"agree": 6, "disagree": 0}, "mean_difference": 0.205, "mean_absolute_difference_as_percent_of_the_mean_size": 21.2, "mean_absolute_difference_in_changes_between_members_as_percent_of_their_mean_size": 20.7}}}, {"quantity": "the rise of the vacuum level over the slab's inside, in eV", "methods_and_checks": [{"for": ["0.8 per nm², or 1/5 for each (1×1) cell of the unreconstructed face"], "about": "r²SCAN+rVV10, on the lowest structures that a search on learned potentials and DFT's relaxations found. A mean or a change counts from the starting surface. RPBE, rev-vdW-DF2 and HSE06 are single points on the r²SCAN+rVV10 structures and lattice, and of those only rev-vdW-DF2 has dispersion. The cell keeps the untreated lattice, so a modified layer can be strained. Energies have no zero-point, thermal or spin–orbit terms, and none is a barrier. These values haven't been checked against measurements."}, {"for": ["1.6 per nm², or 2/5 for each (1×1) cell of the unreconstructed face", "4.1 per nm², or 1 for each (1×1) cell of the unreconstructed face", "6.6 per nm², or 8/5 for each (1×1) cell of the unreconstructed face"], "about": "r²SCAN+rVV10, on the lowest structures that a search on learned potentials and DFT's relaxations found. A mean or a change counts from the starting surface. RPBE, rev-vdW-DF2 and HSE06 are single points on the r²SCAN+rVV10 structures and lattice, and of those only rev-vdW-DF2 has dispersion. The cell keeps the untreated lattice, so a modified layer can be strained. Energies have no zero-point, thermal or spin–orbit terms, and none is a barrier. These values haven't been checked against measurements. A rebuilt layer's shift of levels depends on the structure that its search ended in, which all the methods share. In 76 such layers a second search moved it by a mean 22% (0.24 eV) in r²SCAN+rVV10, and by up to 2 eV, with a change of sign. It moved 78 plain overlayers' shifts by a mean 4%, and seven of those by 0.05 to 0.5 eV."}], "members": [{"member": "0.8 per nm², or 1/5 for each (1×1) cell of the unreconstructed face", "r²SCAN+rVV10": 0.9, "RPBE": 0.88, "rev-vdW-DF2": 0.84, "HSE06": 0.92}, {"member": "1.6 per nm², or 2/5 for each (1×1) cell of the unreconstructed face", "r²SCAN+rVV10": 0.79, "RPBE": 0.77, "rev-vdW-DF2": 0.69, "HSE06": 0.83}, {"member": "4.1 per nm², or 1 for each (1×1) cell of the unreconstructed face", "r²SCAN+rVV10": 1.66, "RPBE": 1.6, "rev-vdW-DF2": 1.48, "HSE06": 1.72}, {"member": "6.6 per nm², or 8/5 for each (1×1) cell of the unreconstructed face", "r²SCAN+rVV10": 1.83, "RPBE": 1.75, "rev-vdW-DF2": 1.62, "HSE06": 1.88}], "agreement": {"margin": 0.03, "all methods": {"on_each_member's_sign": {"agree": 4, "disagree": 0}, "on_each_pair's_order": {"agree": 6, "disagree": 0}}, "RPBE against r²SCAN+rVV10": {"on_each_member's_sign": {"agree": 4, "disagree": 0}, "on_each_pair's_order": {"agree": 6, "disagree": 0}, "mean_difference": -0.045, "mean_absolute_difference_as_percent_of_the_mean_size": 3.5, "mean_absolute_difference_in_changes_between_members_as_percent_of_their_mean_size": 5.7}, "rev-vdW-DF2 against r²SCAN+rVV10": {"on_each_member's_sign": {"agree": 4, "disagree": 0}, "on_each_pair's_order": {"agree": 6, "disagree": 0}, "mean_difference": -0.138, "mean_absolute_difference_as_percent_of_the_mean_size": 10.6, "mean_absolute_difference_in_changes_between_members_as_percent_of_their_mean_size": 13.7}, "HSE06 against r²SCAN+rVV10": {"on_each_member's_sign": {"agree": 4, "disagree": 0}, "on_each_pair's_order": {"agree": 6, "disagree": 0}, "mean_difference": 0.0425, "mean_absolute_difference_as_percent_of_the_mean_size": 3.3, "mean_absolute_difference_in_changes_between_members_as_percent_of_their_mean_size": 3.4}}}, {"quantity": "the energy to take off AlBr₃(g), in eV", "methods_and_checks": ["r²SCAN+rVV10. Each value is one local removal from the lowest structure that a search found, with ligands from within 5 Å. What stays behind was only relaxed, so a value is an upper bound, and can jump by several eV between members with the atom that was within reach and how well its hole heals. All the methods share those structures, so their agreement doesn't make such a jump a trend in etching. None has been checked against a measurement. RPBE, rev-vdW-DF2 and HSE06 are single points on the r²SCAN+rVV10 structures and lattice, and of those only rev-vdW-DF2 has dispersion. The cell keeps the untreated lattice, so a modified layer can be strained. Energies have no zero-point, thermal or spin–orbit terms, and none is a barrier."], "members": [{"member": "1.6 per nm², or 2/5 for each (1×1) cell of the unreconstructed face", "note": "Bonds cut: 3 Al–O and 3 Al–Br. It had 2 of its 3 ligands, and took 1 from other atoms.", "r²SCAN+rVV10": 4.51, "RPBE": 2.4, "rev-vdW-DF2": 4.07, "HSE06": 3.44}, {"member": "4.1 per nm², or 1 for each (1×1) cell of the unreconstructed face", "note": "Bonds cut: 3 Al–O and 3 Al–Br. It had 3 of its 3 ligands already. With the rest in its lowest known form it would be 2.25 eV in r²SCAN+rVV10.", "r²SCAN+rVV10": 3.29, "RPBE": 0.68, "rev-vdW-DF2": 2.92, "HSE06": 2.0}, {"member": "6.6 per nm², or 8/5 for each (1×1) cell of the unreconstructed face", "note": "Bonds cut: 2 Al–Br. It had 3 of its 3 ligands already.", "r²SCAN+rVV10": 1.12, "RPBE": -0.13, "rev-vdW-DF2": 1.06, "HSE06": 0.31}], "agreement": {"margin": 0.03, "all methods": {"on_each_member's_sign": {"agree": 2, "disagree": 1}, "on_each_pair's_order": {"agree": 3, "disagree": 0}}, "RPBE against r²SCAN+rVV10": {"on_each_member's_sign": {"agree": 2, "disagree": 1}, "on_each_pair's_order": {"agree": 3, "disagree": 0}, "mean_difference": -1.99, "mean_absolute_difference_as_percent_of_the_mean_size": 66.9, "mean_absolute_difference_in_changes_between_members_as_percent_of_their_mean_size": 40.1}, "rev-vdW-DF2 against r²SCAN+rVV10": {"on_each_member's_sign": {"agree": 3, "disagree": 0}, "on_each_pair's_order": {"agree": 3, "disagree": 0}, "mean_difference": -0.29, "mean_absolute_difference_as_percent_of_the_mean_size": 9.8, "mean_absolute_difference_in_changes_between_members_as_percent_of_their_mean_size": 11.2}, "HSE06 against r²SCAN+rVV10": {"on_each_member's_sign": {"agree": 3, "disagree": 0}, "on_each_pair's_order": {"agree": 3, "disagree": 0}, "mean_difference": -1.06, "mean_absolute_difference_as_percent_of_the_mean_size": 35.5, "mean_absolute_difference_in_changes_between_members_as_percent_of_their_mean_size": 14.2}}}]}